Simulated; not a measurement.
{"property": "energy of a planar fault", "host": "BeSe", "host_structure": "zinc-blende", "fault": "antiphase boundary on (1 1 0)", "series": ["The antiphase boundary on (1 1 0) in zinc-blende crystals", "Planar faults in zinc-blende BeSe"], "definition": "The energy is the excess over the perfect crystal, for each unit of the fault's area. The two elements change places across the boundary, so that as built like atoms bond, as many of each.", "method": "r²SCAN, with plane waves and PAW, in a periodic cell with no vacuum. The learned potential PET-MAD relaxed 4 shaken starts, and 4 in cells doubled in the plane. r²SCAN relaxed the ideal structure, the potential's lowest and a shake of the best, with the atoms and the cell's third vector free. No atom was added or removed.", "known_errors": "Boundaries of this sort haven't been checked against measurements. Cells half as long again moved 14 faults' energies by 1.2 mJ/m² (0.5%) on average, and at most by 9 (2.5%). A search with about three times the starts changed none of 19 boundaries drawn at random.", "fault_energy_mJ_per_m2": null, "no_result": "It isn't stable in r²SCAN in this cell: it slid to another structure, or to the perfect crystal.", "starts_on_the_coarser_mesh_r2SCAN": [{"start": "the ideal structure", "atoms": 64, "energy_mJ_per_m2": 3296, "sideways_move_from_the_ideal_ang": 0.23}, {"start": "the potential's lowest", "atoms": 64, "energy_mJ_per_m2": 3296, "sideways_move_from_the_ideal_ang": 0.25}, {"start": "a shake of the best", "atoms": 64, "energy_mJ_per_m2": 643, "sideways_move_from_the_ideal_ang": 2.67, "ended": "as another structure"}], "perfect_crystal_r2SCAN": {"space_group": "F-43m (216)", "unstrained_cell_to_which_the_indices_refer": {"a_ang": 5.163, "b_ang": 5.163, "c_ang": 5.163, "alpha": 90.0, "beta": 90.0, "gamma": 90.0}, "bulk_modulus_at_fixed_shape_and_sites_GPa": 80, "unstrained_gap_eV": 3.13, "atoms": [{"element": "Be", "neighbours_ang": "4 Se at 2.236", "bader_charge_e": 1.64}, {"element": "Se", "neighbours_ang": "4 Be at 2.236", "bader_charge_e": -1.64}]}, "run_times": ["r²SCAN relaxation of the perfect crystal, in the DFT code (2 atoms): 7 s on 8 vCPUs (AMD EPYC).", "a search of a boundary's structures on the learned potential PET-MAD (64 atoms): 91 s on 16 vCPUs (AMD EPYC).", "r²SCAN relaxation of a fault, with single points of it and of the perfect crystal, in the DFT code (64 atoms): 3,464 s on 16 vCPUs (Intel Xeon)."]}